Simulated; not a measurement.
{"material": "P-3m1 GeSb₄Te₇(0001) on P4/nmm SrTiN₂(001)", "family": "junctions of semiconductors and insulators", "design": {"substrate": "SrTiN2", "film": "GeSb4Te7", "fit": 1}, "method": "Our DFT code. r²SCAN+rVV10 with PAW at 480 eV and a dipole correction, on two stoichiometric slabs that meet at one interface, in vacuum. A metal's slab is about 12 Å thick, and another's about 18 to 22 Å, or less in the densest crystals. The learned potential PET-MAD, with D3, thins the strained film, relaxes each slab's far face, and searches the placings of a few stored endings. It moves a magnetic metal, and some other magnets, only as a whole, and those thin as a usual metal does. For up to three pairs of endings, DFT then relaxes up to 6 Å on each side of the interface, with the rest of the film rigid, and the same atoms of each slab alone. The values are those of the pair with the highest work of separation less the cost of its two cuts, which is the potential's less what the bare slabs gain in DFT. Band edges are the unstrained bulk crystals' in HSE06, plus spin–orbit shifts from r²SCAN in VASP where an element is as heavy as Cu (in a magnet, only with Se, Br, Te or I). They are lined up by the atoms' potentials in each slab's middle, and followed to the interface along any field there. Where a metal's carriers enter r²SCAN's own bands, they are read just behind the relaxed atoms. The crystals were relaxed once beforehand in VASP's r²SCAN+rVV10, and PET-MAD ranked their faces.", "check_against_measurements": {"summary": "The valence offsets were compared with published measurements on 103 pairs, whatever face was measured, and the conduction offsets on 40, many of them derived from measured gaps. They were 0.91 and 0.93 eV off (root mean square). Half of the valence offsets were within 0.38 eV, but 19 missed by over 1 eV, and the worst by 3.9 eV. Sorted afterwards, those with a face that is said to be made neutral by a partly filled plane, or with a warning of a field, did no better than predicting no change, and those with a gap of over 6 eV were about 1.2 eV off. The work and the dipole are unchecked. About a fifth of the library was added after this comparison: most of its magnets, ordered alloys and semimetals, every crystal of over 24 atoms, and those with Pr, Nd or a noble gas.", "properties": {"valence offset": {"bar": "missed, with a mean error in a change of 0.92 eV, against a bar of 0.35 and 1.76 for predicting no change", "least_change_taken_as_resolved": "0.95 eV"}, "conduction offset": {"bar": "missed, with a mean error in a change of 0.70 eV, against a bar of 0.35 and 1.42 for predicting no change", "least_change_taken_as_resolved": "0.95 eV"}}}, "no_result": "The band edges of bulk GeSb₄Te₇ couldn't be calculated, so no DFT was run on the interface. The electrons did not reach self-consistency.", "run_times": ["r²SCAN+rVV10 potentials and edges of a bulk crystal in our DFT code, 2 runs (8 to 12 atoms): 14 to 17 s each on 16 vCPUs (AMD EPYC).", "HSE06 band edges of a bulk crystal in our DFT code, 2 runs (8 to 12 atoms): 4 to 36 s each on 16 vCPUs (AMD EPYC).", "structure search with the learned potential PET-MAD and D3 (276 atoms): 473 s on 16 vCPUs (AMD EPYC)."]}